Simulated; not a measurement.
{"formula": "CaGdGa3O7", "space_group": "Cmm2", "property": "magnetic ground state among collinear orders", "method": {"name": "r²SCAN", "program": "dft", "known_error": "On compounds whose moments are Gd's in our tests, it told rightly whether a magnet has a net moment or is an antiferromagnet in 74 of 88, and gave a net moment to 14 of the 68 antiferromagnets. Its competing phases and elements may have used any of our builds. Put on one zero, their energies agreed within 0.13 meV per atom in nine of ten, but about one magnetic run in fifty ended in another state."}, "notes": ["The moments are spins alone, and a site's is that within a sphere whose radius is about 0.4 of its atom's shortest bond.", "The gap in r²SCAN is typically 20 to 30% too narrow, by our tests."], "caution": "Some of these results are doubtful; see the notes after them.", "structure": {"cell": {"a": 11.125, "b": 11.11, "c": 5.194}, "sites": [["Ca", "4e", 0, 0.1596, 0], ["Gd", "4d", 0.3389, 0, 0.0313], ["Ga", "4c", 0.25, 0.25, 0.5215], ["Ga", "4d", 0.145, 0, 0.4798], ["Ga", "4e", 0, 0.3548, 0.5543], ["O", "2a", 0, 0, 0.3157], ["O", "2b", 0, 0.5, 0.728], ["O", "4d", 0.1487, 0, 0.8252], ["O", "4e", 0, 0.3683, 0.2084], ["O", "8f", 0.1249, 0.2859, 0.7343], ["O", "8f", 0.2233, 0.1227, 0.3047]], "relaxed_in": "r²SCAN", "starting_structure": "a guess, made by putting other elements into another crystal's structure, and relaxing or resizing it with learned potentials"}, "values": {"magnetic_order": "antiferromagnetic", "kind_of_order_is_decided_in_this_method": false, "net_moment_μB_per_formula_unit": 0.0, "site_moments_μB": {"Gd": [6.89, -6.89]}, "list_of_orders": [{"order": "spins opposed in all of the Gd–Gd pairs at 3.58 Å, all at 5.19 Å and all at 5.90 Å", "energy_meV_per_magnetic_atom": -0.4}, {"order": "spins opposed in all of the Gd–Gd pairs at 3.58 Å, all at 5.19 Å and none at 5.90 Å", "energy_meV_per_magnetic_atom": -0.4}, {"order": "spins opposed in all of the Gd–Gd pairs at 3.58 Å, all at 5.19 Å and half at 5.90 Å", "energy_meV_per_magnetic_atom": -0.4}, {"order": "the ground state's order (spins opposed in all of the Gd–Gd pairs at 3.58 Å, none at 5.19 Å and all at 5.90 Å)", "energy_meV_per_magnetic_atom": -0.4}, {"order": "parallel spins", "energy_meV_per_magnetic_atom": 0}]}, "ground_state": {"method": "r²SCAN", "program": "dft", "energy_above_hull_meV_per_atom": 44}, "notes_on_the_results": {"notes": ["By their coarse meshes of k-points, the list's energies can be several meV off.", "The lowest orders that were compared lie within 1 meV per magnetic atom of each other, so in this method the crystal would order only below about 10 K, if at all, unless other pairs of spins couple more strongly.", "The magnetic order is undecided, since the lowest states are too close to rank with confidence. One of them has a net moment of 7.0 μB per formula unit, and the values are for another. Spins are opposed in all of the Gd–Gd pairs at 3.58 Å and in none at 5.19 Å. The spins form alternating (110) layers, 2.5 to 5.3 Å apart.", "This is the lowest state found from 12 collinear starts. The list's distances and energies, per Gd, are from rougher runs with fewer k-points, on the structure relaxed from parallel spins. With the full k-points, and relaxed only where that promised a gain, this state lies 0.4 meV per Gd below parallel spins. Relaxing this order promised next to no gain, so its structure is the one to which the parallel start relaxed. The gap depends on the order: in r²SCAN and on the same k-points, another state, with a net moment of 7.0 μB per formula unit, has a gap that is 0.06 eV narrower. The list leaves out further states, from −0.4 up."]}}